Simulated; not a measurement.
{"material": "P-3m1 La₂O₃(0001) on P-4m2 HgCdTe₂(001) [zincblende (100)]", "family": "junctions of semiconductors and insulators", "design": {"substrate": "HgCdTe2", "film": "La2O3", "fit": 1}, "method": "One abrupt interface between two stoichiometric slabs in vacuum, at 0 K, with the film strained to the substrate. Indices are on the axes of each space group's standard setting. Each crystal was relaxed beforehand in r²SCAN+rVV10 in VASP. The learned potential PET-MAD ranked its faces and endings, and with D3 chose the arrangement, and but for magnetic metals and some other magnets set the film's thinning and inner displacements and each slab's far face, which DFT holds as they are. r²SCAN+rVV10 in our DFT code (PAW, 480 eV, dipole correction) relaxed up to 6 Å on each side of the interface, and the same atoms of each slab alone, for up to three pairs of endings. The values are those of the pair with the highest work of separation less the cost of its two cuts, which is the potential's less what the bare slabs gain in DFT. Band edges are those of the unstrained bulk crystals in HSE06, plus any spin–orbit shift from r²SCAN in VASP, lined up by the atoms' potentials in each slab's middle, and followed to the interface along any field there.", "check_against_measurements": {"summary": "The valence offsets were compared with published measurements on 103 pairs, whatever face was measured, and the conduction offsets on 40, many of them derived from measured gaps. They were 0.91 and 0.93 eV off (root mean square). Half of the valence offsets were within 0.38 eV, but 19 missed by over 1 eV, and the worst by 3.9 eV. Sorted afterwards, those with a face that is said to be made neutral by a partly filled plane, or with a warning of a field, did no better than predicting no change, and those with a gap of over 6 eV were about 1.2 eV off. The work and the dipole are unchecked. About a fifth of the library was added after this comparison: most of its magnets, ordered alloys and semimetals, every crystal of over 24 atoms, and those with Pr, Nd or a noble gas.", "properties": {"valence offset": {"bar": "missed, with a mean error in a change of 0.92 eV, against a bar of 0.35 and 1.76 for predicting no change", "least_change_taken_as_resolved": "0.95 eV"}, "conduction offset": {"bar": "missed, with a mean error in a change of 0.70 eV, against a bar of 0.35 and 1.42 for predicting no change", "least_change_taken_as_resolved": "0.95 eV"}}}, "warnings": ["Spin–orbit coupling may close or invert HgCdTe₂'s gap, which these edges don't allow for, so they may be out by a few tenths of an eV.", "Under this face, HgCdTe₂'s ordered cell has planes with unlike shares of Hg and Cd, where a random alloy's are alike. So its bare levels and the values belong to this ordering and ending, and needn't be the alloy's.", "HgCdTe₂ is a small ordered cell, which stands for a crystal whose mixed atoms are usually disordered. Its gap and band edges may differ from a random one's by a few tenths of an eV.", "Nothing tests how far the two crystals would react in time, or whether this interface could be grown. Other faces, endings or oxygen contents can give very different values."], "caution": "Some of these results are doubtful; see the notes after them.", "substrate": {"formula": "HgCdTe2", "space_group": "P-4m2", "lattice_lengths_A": [4.609, 4.609, 6.555], "face": "(001)", "cells_in_the_ending": 2, "outer_planes_before_relaxing": "Hg, Te₂ at 1.6 Å", "on_the_relaxed_bare_face": "each element's outermost atom lies at a depth of 0.0 Å for Hg, 0.1 Å for Te and 1.8 Å for Cd", "hse06_gap_eV": 0.43, "r2scan_rvv10_gap_without_spin_orbit_coupling_eV": 0.29, "spin_orbit_coupling_included": true, "bare_ionisation_energy_eV": 5.04, "bare_electron_affinity_eV": 4.61}, "film": {"formula": "La2O3", "space_group": "P-3m1", "lattice_lengths_A": [3.924, 3.924, 6.077], "face": "(0001)", "cells_in_the_ending": 1, "outer_planes_before_relaxing": "O, La at 0.7 Å, O at 2.1 Å", "on_the_relaxed_bare_face": "each element's outermost atom lies at a depth of 0.0 Å for O and 0.7 Å for La", "note": "The lattice lengths are the unstrained crystal's, and the bare levels the strained film's.", "hse06_gap_eV": 5.27, "r2scan_rvv10_gap_without_spin_orbit_coupling_eV": 4.18, "spin_orbit_coupling_included": true, "bare_ionisation_energy_eV": 6.61, "bare_electron_affinity_eV": 1.33}, "fit": "10 cells of La₂O₃(0001) on 6 of HgCdTe₂(001), with [1-100] along [110], in 127.5 Å² and 246 atoms; the film is strained by −0.3% and −4.1% in the plane and +2.9% along its normal", "values": {"valence_offset_eV": -1.9, "conduction_offset_eV": 2.94, "work_of_separation_J_per_m2": 0.34, "shortest_distance_across_A": 2.53, "interface_dipole_eV": -0.34, "alignment": "straddling (type I), with the lower conduction edge in HgCdTe₂ and the higher valence edge in HgCdTe₂"}, "standard_errors": {}, "definitions": {"valence_offset_eV": "The film's valence edge less the substrate's.", "conduction_offset_eV": "The film's conduction edge less the substrate's.", "work_of_separation_J_per_m2": "The energy to part the interface into two relaxed slabs, with the film still strained.", "shortest_distance_across_A": "The shortest distance between an atom of the substrate and one of the film.", "interface_dipole_eV": "How far joining raises the film's levels against the substrate's, from where a common vacuum level puts them."}, "search": ["the learned potential PET-MAD, with D3's dispersion, relaxed 32 placings, and has a work of separation of 0.40 J/m² for this one", "HgCdTe₂(001) is made neutral by a partly filled outer plane, and ends, before relaxing and in 2 cells of its face, in Hg, Te₂ at 1.6 Å", "La₂O₃ ends, before relaxing and in one cell of its face, in O, La at 0.7 Å, O at 2.1 Å", "HgCdTe₂'s indices are on its ordered cell's axes, and its (001) is the (100) face of its parent zincblende"], "other_endings": [], "bonding": "shortest distance across 2.53 Å (O–Hg, the film's atom first); contacts within 1.17 times their covalent radii and 0.7 Å of both atoms' shortest: La–Te 3.9 per nm² at 3.69–3.98 Å, La–Hg 0.8 per nm² at 3.70 Å", "structure": {"cell_A": [[4.609, 4.609, 0.0], [-13.827, 13.827, 0.0], [0.0, 0.0, 57.6]], "symbols": "Hg Te Te Cd Cd Te Te Hg Hg Te Te Cd Cd Te Te Hg Hg Te Te Cd Cd Te Te Hg Hg Te Te Cd Cd Te Te Hg Hg Te Te Cd Cd Te Te Hg Hg Te Te Cd Cd Te Te Hg Hg Te Te Cd Cd Te Te Hg Hg Te Te Cd Cd Te Te Hg Hg Te Te Cd Cd Te Te Hg Hg Te Te Cd Cd Te Te Hg Hg Te Te Cd Cd Te Te Hg Hg Te Te Cd Cd Te Te Hg O La O La O O La O La O O La O La O O La O La O O La O La O O La O La O O La O La O O La O La O O La O La O O La O La O O La O La O O La O La O O La O La O O La O La O O La O La O O La O La O O La O La O O La O La O O La O La O O La O La O O La O La O O La O La O O La O La O O La O La O O La O La O O La O La O O La O La O O La O La O O La O La O O La O La O", "substrate_atoms": 96, "positions_from_the_learned_potential_A": [[0.0, 0.0, 7.23], [0.0, 6.58, 7.34], [-0.0, 2.63, 7.35], [-11.52, 16.12, 9.04], [2.3, 6.9, 9.04], [2.32, 4.6, 10.67], [-2.32, 4.6, 10.67], [0.0, 0.0, 12.32], [-0.0, 4.61, 12.32], [-0.0, 6.91, 13.97], [-0.0, 2.3, 13.97], [2.3, 2.3, 15.6], [2.3, 6.91, 15.6], [2.3, 4.61, 17.23], [-2.3, 4.61, 17.23], [0.0, 0.0, 18.87], [-0.0, 4.61, 18.87], [-0.0, 6.91, 20.52], [-0.0, 2.3, 20.52], [2.3, 2.3, 22.15], [2.3, 6.91, 22.15], [2.3, 4.61, 23.78], [-2.3, 4.61, 23.78], [0.0, 0.0, 25.43], [-0.0, 4.61, 25.43], [0.01, 6.9, 27.1], [-0.03, 2.32, 27.09], [2.29, 2.3, 28.66], [-2.31, 2.31, 28.73], [2.73, 4.57, 30.39], [-2.55, 4.63, 30.43], [0.09, 4.54, 30.67], [-4.61, 4.61, 7.23], [-4.61, 11.19, 7.34], [-4.61, 7.24, 7.35], [-2.3, 6.91, 9.04], [-2.31, 11.51, 9.04], [-2.29, 9.21, 10.67], [-6.93, 9.21, 10.67], [-4.61, 4.61, 12.32], [-4.61, 9.22, 12.32], [-4.61, 11.52, 13.97], [-4.61, 6.91, 13.97], [-2.3, 6.91, 15.6], [-2.3, 11.52, 15.6], [-2.3, 9.22, 17.23], [-6.91, 9.22, 17.23], [-4.61, 4.61, 18.87], [-4.61, 9.22, 18.87], [-4.61, 11.52, 20.52], [-4.61, 6.91, 20.52], [-2.3, 6.91, 22.15], [-2.3, 11.52, 22.15], [-2.3, 9.22, 23.78], [-6.91, 9.22, 23.78], [-4.61, 4.61, 25.43], [-4.61, 9.22, 25.43], [-4.61, 11.52, 27.09], [-4.62, 6.92, 27.09], [-2.31, 6.9, 28.68], [-2.31, 11.53, 28.71], [-2.01, 9.19, 30.39], [-7.27, 9.24, 30.4], [-4.64, 9.23, 30.68], [-9.22, 9.22, 7.23], [-9.22, 15.8, 7.34], [-9.22, 11.85, 7.35], [-6.91, 11.51, 9.04], [-6.92, 16.12, 9.04], [-6.9, 13.82, 10.67], [-11.53, 13.82, 10.67], [-9.22, 9.22, 12.32], [-9.22, 13.83, 12.32], [-9.22, 16.13, 13.97], [-9.22, 11.52, 13.97], [-6.91, 11.52, 15.6], [-11.52, 11.52, 15.6], [-6.91, 13.83, 17.23], [-11.52, 13.83, 17.23], [-9.22, 9.22, 18.87], [-9.22, 13.83, 18.87], [-9.22, 16.13, 20.52], [-9.22, 11.52, 20.52], [-6.91, 11.52, 22.15], [-11.52, 11.52, 22.15], [-6.91, 13.83, 23.78], [-11.52, 13.83, 23.78], [-9.22, 9.22, 25.43], [-9.22, 13.83, 25.43], [-9.22, 16.11, 27.08], [-9.2, 11.54, 27.09], [-6.9, 11.54, 28.72], [-6.9, 16.09, 28.67], [-6.65, 13.85, 30.46], [-11.91, 13.79, 30.36], [-9.29, 13.86, 30.53], [-11.65, 13.62, 50.37], [0.05, 0.44, 49.69], [-8.6, 16.67, 48.12], [-11.71, 13.56, 46.58], [-0.0, 0.38, 45.87], [-11.72, 13.55, 44.1], [-0.01, 0.37, 43.41], [-8.64, 16.63, 41.86], [-11.73, 13.54, 40.32], [-0.02, 0.36, 39.63], [-11.75, 13.55, 37.86], [-0.03, 0.33, 37.13], [-8.63, 16.57, 35.64], [-11.78, 13.48, 34.0], [-0.1, 0.29, 33.49], [-0.59, 2.56, 50.37], [-2.71, 3.2, 49.69], [2.46, 5.61, 48.12], [-0.65, 2.5, 46.58], [-2.77, 3.14, 45.87], [-0.66, 2.49, 44.1], [-2.78, 3.14, 43.41], [2.42, 5.57, 41.86], [-0.67, 2.48, 40.32], [-2.79, 3.12, 39.63], [-0.68, 2.45, 37.85], [-2.81, 3.12, 37.16], [2.34, 5.5, 35.61], [-0.77, 2.39, 34.11], [-2.88, 2.99, 33.42], [3.1, 3.48, 50.37], [0.98, 4.13, 49.69], [1.54, 1.92, 48.12], [3.04, 3.42, 46.58], [0.92, 4.07, 45.87], [3.03, 3.41, 44.1], [0.91, 4.06, 43.41], [1.5, 1.88, 41.86], [3.02, 3.4, 40.32], [0.9, 4.05, 39.63], [3.02, 3.4, 37.88], [0.9, 4.02, 37.16], [1.5, 1.91, 35.6], [2.9, 3.33, 33.95], [0.72, 3.97, 33.32], [-3.35, 5.33, 50.37], [-5.48, 5.97, 49.69], [-0.3, 8.37, 48.12], [-3.42, 5.26, 46.58], [-5.53, 5.91, 45.87], [-3.42, 5.25, 44.1], [-5.54, 5.9, 43.41], [-0.34, 8.33, 41.86], [-3.43, 5.25, 40.32], [-5.55, 5.89, 39.63], [-3.44, 5.24, 37.87], [-5.56, 5.88, 37.13], [-0.36, 8.33, 35.64], [-3.48, 5.15, 33.98], [-5.58, 5.86, 33.43], [0.34, 6.25, 50.37], [-1.79, 6.89, 49.69], [-1.23, 4.69, 48.12], [0.27, 6.19, 46.58], [-1.85, 6.83, 45.87], [0.26, 6.18, 44.1], [-1.86, 6.82, 43.41], [-1.26, 4.65, 41.86], [0.25, 6.17, 40.32], [-1.87, 6.81, 39.63], [0.23, 6.16, 37.85], [-1.89, 6.82, 37.15], [-1.31, 4.58, 35.63], [0.17, 6.09, 34.16], [-1.92, 6.75, 33.44], [-6.12, 8.09, 50.37], [-8.24, 8.74, 49.69], [-3.07, 11.14, 48.12], [-6.18, 8.03, 46.58], [-8.3, 8.67, 45.87], [-6.19, 8.02, 44.1], [-8.31, 8.67, 43.41], [-3.11, 11.1, 41.86], [-6.2, 8.01, 40.32], [-8.32, 8.66, 39.63], [-6.22, 7.99, 37.87], [-8.33, 8.65, 37.15], [-3.13, 11.03, 35.62], [-6.28, 7.94, 34.06], [-8.43, 8.54, 33.5], [-2.43, 9.02, 50.37], [-4.56, 9.66, 49.69], [-3.99, 7.45, 48.12], [-2.49, 8.95, 46.58], [-4.61, 9.6, 45.87], [-2.5, 8.94, 44.1], [-4.62, 9.59, 43.41], [-4.03, 7.41, 41.86], [-2.51, 8.93, 40.32], [-4.63, 9.58, 39.63], [-2.51, 8.93, 37.88], [-4.63, 9.56, 37.15], [-4.06, 7.45, 35.64], [-2.56, 8.88, 34.0], [-4.7, 9.51, 33.31], [-8.88, 10.86, 50.37], [-11.01, 11.5, 49.69], [-5.83, 13.9, 48.12], [-8.95, 10.8, 46.58], [-11.06, 11.44, 45.87], [-8.96, 10.78, 44.1], [-11.07, 11.43, 43.41], [-5.87, 13.87, 41.86], [-8.96, 10.78, 40.32], [-11.08, 11.42, 39.63], [-8.97, 10.77, 37.86], [-11.1, 11.42, 37.14], [-5.93, 13.87, 35.63], [-9.05, 10.69, 34.03], [-11.14, 11.37, 33.39], [-5.19, 11.78, 50.37], [-7.32, 12.42, 49.69], [-6.76, 10.22, 48.12], [-5.26, 11.72, 46.58], [-7.38, 12.36, 45.87], [-5.27, 11.71, 44.1], [-7.39, 12.35, 43.41], [-6.79, 10.18, 41.86], [-5.28, 11.7, 40.32], [-7.4, 12.34, 39.63], [-5.29, 11.7, 37.85], [-7.41, 12.34, 37.16], [-6.78, 10.11, 35.63], [-5.38, 11.61, 34.09], [-7.49, 12.25, 33.46], [-7.96, 14.55, 50.37], [-10.09, 15.19, 49.69], [-9.52, 12.98, 48.12], [-8.02, 14.48, 46.58], [-10.14, 15.13, 45.87], [-8.03, 14.47, 44.1], [-10.15, 15.12, 43.41], [-9.56, 12.94, 41.86], [-8.04, 14.46, 40.32], [-10.16, 15.11, 39.63], [-8.05, 14.45, 37.87], [-10.17, 15.1, 37.14], [-9.61, 12.95, 35.63], [-8.09, 14.41, 34.08], [-10.18, 15.06, 33.34]], "relaxed_positions_A": [[0.0, 0.0, 7.23], [0.0, 6.58, 7.34], [-0.0, 2.63, 7.35], [-11.52, 16.12, 9.04], [2.3, 6.9, 9.04], [2.32, 4.6, 10.67], [-2.32, 4.6, 10.67], [0.0, 0.0, 12.32], [0.0, 4.61, 12.32], [0.0, 6.91, 13.97], [0.0, 2.3, 13.97], [2.3, 2.3, 15.6], [2.3, 6.91, 15.6], [2.3, 4.61, 17.23], [-2.3, 4.61, 17.23], [0.0, 0.0, 18.87], [0.0, 4.61, 18.87], [0.0, 6.91, 20.52], [0.0, 2.3, 20.52], [2.3, 2.3, 22.15], [2.3, 6.91, 22.15], [2.3, 4.61, 23.78], [-2.3, 4.61, 23.78], [0.0, 0.0, 25.43], [0.0, 4.61, 25.43], [0.01, 6.9, 27.07], [-0.02, 2.32, 27.06], [2.29, 2.31, 28.67], [-2.31, 2.32, 28.72], [2.71, 4.59, 30.34], [-2.56, 4.62, 30.41], [0.08, 4.51, 30.76], [-4.61, 4.61, 7.23], [-4.61, 11.19, 7.34], [-4.61, 7.24, 7.35], [-2.3, 6.91, 9.04], [-2.31, 11.51, 9.04], [-2.29, 9.21, 10.67], [-6.93, 9.21, 10.67], [-4.61, 4.61, 12.32], [-4.61, 9.22, 12.32], [-4.61, 11.52, 13.97], [-4.61, 6.91, 13.97], [-2.3, 6.91, 15.6], [-2.3, 11.52, 15.6], [-2.3, 9.22, 17.23], [-6.91, 9.22, 17.23], [-4.61, 4.61, 18.87], [-4.61, 9.22, 18.87], [-4.61, 11.52, 20.52], [-4.61, 6.91, 20.52], [-2.3, 6.91, 22.15], [-2.3, 11.52, 22.15], [-2.3, 9.22, 23.78], [-6.91, 9.22, 23.78], [-4.61, 4.61, 25.43], [-4.61, 9.22, 25.43], [-4.61, 11.51, 27.07], [-4.61, 6.92, 27.06], [-2.3, 6.89, 28.7], [-2.3, 11.53, 28.71], [-1.98, 9.19, 30.35], [-7.25, 9.24, 30.35], [-4.61, 9.25, 30.76], [-9.22, 9.22, 7.23], [-9.22, 15.8, 7.34], [-9.22, 11.85, 7.35], [-6.91, 11.51, 9.04], [-6.92, 16.12, 9.04], [-6.9, 13.82, 10.67], [-11.53, 13.82, 10.67], [-9.22, 9.22, 12.32], [-9.22, 13.83, 12.32], [-9.22, 16.13, 13.97], [-9.22, 11.52, 13.97], [-6.91, 11.52, 15.6], [-11.52, 11.52, 15.6], [-6.91, 13.83, 17.23], [-11.52, 13.83, 17.23], [-9.22, 9.22, 18.87], [-9.22, 13.83, 18.87], [-9.22, 16.13, 20.52], [-9.22, 11.52, 20.52], [-6.91, 11.52, 22.15], [-11.52, 11.52, 22.15], [-6.91, 13.83, 23.78], [-11.52, 13.83, 23.78], [-9.22, 9.22, 25.43], [-9.22, 13.83, 25.43], [-9.22, 16.11, 27.06], [-9.21, 11.54, 27.07], [-6.9, 11.55, 28.71], [-6.91, 16.1, 28.69], [-6.65, 13.85, 30.43], [-11.92, 13.8, 30.34], [-9.3, 13.89, 30.64], [-11.65, 13.62, 50.38], [0.05, 0.44, 49.7], [-8.6, 16.67, 48.13], [-11.72, 13.56, 46.59], [-0.01, 0.38, 45.88], [-11.72, 13.55, 44.11], [-0.02, 0.37, 43.42], [-8.64, 16.63, 41.87], [-11.73, 13.54, 40.33], [-0.03, 0.36, 39.64], [-11.75, 13.54, 37.84], [-0.04, 0.32, 37.13], [-8.66, 16.56, 35.62], [-11.76, 13.49, 34.01], [-0.09, 0.29, 33.52], [-0.59, 2.56, 50.38], [-2.72, 3.2, 49.7], [2.46, 5.61, 48.13], [-0.65, 2.5, 46.59], [-2.77, 3.14, 45.88], [-0.66, 2.49, 44.11], [-2.78, 3.13, 43.42], [2.42, 5.57, 41.87], [-0.67, 2.48, 40.33], [-2.79, 3.12, 39.64], [-0.69, 2.44, 37.82], [-2.81, 3.12, 37.16], [2.33, 5.48, 35.59], [-0.76, 2.4, 34.12], [-2.87, 3.0, 33.46], [3.1, 3.48, 50.38], [0.97, 4.13, 49.7], [1.54, 1.92, 48.13], [3.03, 3.42, 46.59], [0.92, 4.06, 45.88], [3.02, 3.41, 44.11], [0.9, 4.06, 43.42], [1.5, 1.88, 41.87], [3.01, 3.4, 40.33], [0.89, 4.05, 39.64], [3.02, 3.4, 37.86], [0.89, 4.02, 37.16], [1.52, 1.91, 35.58], [2.92, 3.34, 33.96], [0.73, 3.98, 33.28], [-3.35, 5.33, 50.38], [-5.48, 5.97, 49.7], [-0.31, 8.37, 48.13], [-3.42, 5.26, 46.59], [-5.54, 5.91, 45.88], [-3.43, 5.25, 44.11], [-5.55, 5.9, 43.42], [-0.34, 8.33, 41.87], [-3.44, 5.24, 40.33], [-5.56, 5.89, 39.64], [-3.45, 5.24, 37.85], [-5.57, 5.87, 37.13], [-0.38, 8.32, 35.62], [-3.48, 5.17, 34.0], [-5.59, 5.87, 33.46], [0.33, 6.25, 50.38], [-1.79, 6.89, 49.7], [-1.23, 4.68, 48.13], [0.27, 6.18, 46.59], [-1.85, 6.83, 45.88], [0.26, 6.17, 44.11], [-1.86, 6.82, 43.42], [-1.27, 4.65, 41.87], [0.25, 6.17, 40.33], [-1.87, 6.81, 39.64], [0.23, 6.16, 37.84], [-1.89, 6.81, 37.15], [-1.3, 4.59, 35.62], [0.18, 6.1, 34.14], [-1.92, 6.75, 33.45], [-6.12, 8.09, 50.38], [-8.25, 8.73, 49.7], [-3.07, 11.14, 48.13], [-6.18, 8.03, 46.59], [-8.3, 8.67, 45.88], [-6.19, 8.02, 44.11], [-8.31, 8.66, 43.42], [-3.11, 11.1, 41.87], [-6.2, 8.01, 40.33], [-8.32, 8.65, 39.64], [-6.22, 7.99, 37.84], [-8.33, 8.64, 37.15], [-3.15, 11.02, 35.61], [-6.26, 7.96, 34.09], [-8.41, 8.56, 33.54], [-2.43, 9.01, 50.38], [-4.56, 9.66, 49.7], [-3.99, 7.45, 48.13], [-2.5, 8.95, 46.59], [-4.62, 9.59, 45.88], [-2.51, 8.94, 44.11], [-4.63, 9.59, 43.42], [-4.03, 7.41, 41.87], [-2.52, 8.93, 40.33], [-4.64, 9.58, 39.64], [-2.51, 8.92, 37.86], [-4.64, 9.56, 37.16], [-4.07, 7.45, 35.62], [-2.55, 8.88, 34.03], [-4.69, 9.52, 33.27], [-8.89, 10.86, 50.38], [-11.01, 11.5, 49.7], [-5.84, 13.9, 48.13], [-8.95, 10.79, 46.59], [-11.07, 11.44, 45.88], [-8.96, 10.78, 44.11], [-11.08, 11.43, 43.42], [-5.88, 13.86, 41.87], [-8.97, 10.77, 40.33], [-11.09, 11.42, 39.64], [-8.97, 10.76, 37.83], [-11.11, 11.42, 37.14], [-5.94, 13.86, 35.63], [-9.04, 10.71, 34.06], [-11.13, 11.38, 33.41], [-5.2, 11.78, 50.38], [-7.32, 12.42, 49.7], [-6.76, 10.22, 48.13], [-5.26, 11.72, 46.59], [-7.38, 12.36, 45.88], [-5.27, 11.7, 44.11], [-7.39, 12.35, 43.42], [-6.8, 10.18, 41.87], [-5.28, 11.7, 40.33], [-7.4, 12.34, 39.64], [-5.29, 11.7, 37.84], [-7.41, 12.34, 37.16], [-6.77, 10.12, 35.62], [-5.37, 11.62, 34.09], [-7.49, 12.26, 33.46], [-7.96, 14.54, 50.38], [-10.09, 15.19, 49.7], [-9.53, 12.98, 48.13], [-8.03, 14.48, 46.59], [-10.15, 15.13, 45.88], [-8.04, 14.47, 44.11], [-10.16, 15.12, 43.42], [-9.56, 12.94, 41.87], [-8.05, 14.46, 40.33], [-10.17, 15.11, 39.64], [-8.06, 14.45, 37.85], [-10.18, 15.1, 37.14], [-9.62, 12.95, 35.62], [-8.08, 14.42, 34.09], [-10.17, 15.06, 33.3]], "largest_force_eV_per_A": 0.01}, "notes_on_the_results": {"warnings": ["HgCdTe₂'s bare levels, and so the dipole, are those of its partly filled plane, and may be far from a real surface's. So may the line-up, where the crystals hardly bond.", "The joined cell has rearranged, moving an atom of Hg in HgCdTe₂ by 1.3 Å, and another search could end elsewhere.", "Alone, the slab of HgCdTe₂ has rearranged, moving an atom of Hg by 1.5 Å, much as in the joined cell. Its bare levels are that slab's, and the work is measured against it."]}, "run_times": ["structure search with the learned potential PET-MAD and D3 (246 atoms): 473 s on 16 vCPUs (AMD EPYC).", "r²SCAN+rVV10 potentials and edges of a bulk crystal in our DFT code, 2 runs (4 to 5 atoms): 4 to 6 s each on 16 vCPUs (AMD EPYC).", "HSE06 band edges of a bulk crystal in our DFT code, 2 runs (4 to 5 atoms): 7 to 8 s each on 16 vCPUs (AMD EPYC).", "r²SCAN+rVV10 relaxation of a slab in our DFT code (246 atoms): 2,258 s on 60 vCPUs (Intel Xeon).", "r²SCAN+rVV10 single point of a slab in our DFT code (246 atoms): 733 s on 60 vCPUs (Intel Xeon).", "r²SCAN+rVV10 relaxation of a slab in our DFT code, 2 runs (96 to 150 atoms): 509 to 650 s each on 16 vCPUs (Intel Xeon).", "r²SCAN+rVV10 single point of a slab in our DFT code, 2 runs (96 to 150 atoms): 199 to 258 s each on 16 vCPUs (Intel Xeon)."]}